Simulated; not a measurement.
{"formula": "Fr3RbHg2F9", "space_group": "P-3m1", "property": "magnetic ordering temperature, exchange couplings and magnons", "method": {"name": "r²SCAN linear response, with a classical Monte Carlo", "program": "The DFT code and UppASD 6.0.2"}, "notes": ["These values belong to the calculated collinear order, which may well not be the real one, and another order would have others.", "The spins are turned slightly, with all the electrons free to relax, and the energy is mapped on E = −Σ J e·e over pairs of unit vectors, so a positive J favours parallel spins.", "The Curie–Weiss temperature is much rougher than an ordering temperature, and can have the wrong sign where couplings compete.", "A coupling's neighbours are the number of such pairs that an atom of its first site has, on average.", "An element's sites are numbered as they come in the structure.", "The values leave out spin–orbit coupling.", "The remaining notes are on the crystal's structure and ground state.", "Nearly all the compounds of Fr from which the hull is built are copies of like elements' compounds, so a missing competing phase is likelier than usual.", "Without a U, r²SCAN can turn an insulating oxide or halide with moments into a metal.", "r²SCAN can give a metal moments that are too large, or that the real one lacks, and can choose the wrong order."], "caution": "Some of these results are doubtful; see the notes after them.", "values": {"curie_temperature_K": 105, "mean_field_temperature_K": 263, "curie_weiss_temperature_K": 238, "model_keeps_the_order": true, "magnon_bandwidth_meV": 1090, "mean_spins_with_what_they_induce_μB": {"Hg": 0.34, "F1": 0.11}, "chief_couplings": [{"pair": "Hg–F1", "distance_Å": 2.28, "neighbours": 3, "J_meV": 19.4}, {"pair": "Hg–F1", "distance_Å": 5.24, "neighbours": 6, "J_meV": 0.32}, {"pair": "F1–F1", "distance_Å": 3.33, "neighbours": 4, "J_meV": 0.06}, {"pair": "Hg–Hg", "distance_Å": 4.57, "neighbours": 3, "J_meV": 10.9}, {"pair": "Hg–Hg", "distance_Å": 9.64, "neighbours": 3, "J_meV": 0.28}]}, "structure": {"cell": {"a": 6.67, "c": 8.252}, "sites": [["Fr", "1a", 0, 0, 0], ["Fr", "2d", "1/3", "2/3", 0.3413], ["Rb", "1b", 0, 0, 0.5], ["Hg", "2d", "1/3", "2/3", 0.8513], ["F", "3e", 0.5, 0, 0], ["F", "6i", 0.1791, 0.8209, 0.6972]], "relaxed_in": "r²SCAN", "starting_structure": "a guess, made by putting other elements into another crystal's structure, with its cell estimated from like compounds, by learned potentials and a fit to DFT's volumes"}, "ground_state": {"method": "r²SCAN", "program": "dft", "energy_above_hull_meV_per_atom": 9, "magnetic_order": "ferromagnetic", "kind_of_order_is_decided_in_this_method": false}, "notes_on_the_results": {"notes": ["No d or f shell in it has a moment of over 0.25 μB, so the model takes the atoms with the largest moments for its spins. Such moments needn't act as rigid spins, so its temperatures may be far off.", "An oxide or a halide without a gap is often a false metal, whose couplings can be far from the real crystal's.", "In this calculation it is a metal.", "All of one atom's couplings add up to: Hg +92.8, F1 +40.1 meV. The model fades them out between 12 and 24 Å, and each sum is of the faded ones, though the chief couplings are given whole.", "In the model this order is stable against every small turn, so no spiral, canting or other order lies lower.", "In one direction its order has next to no stiffness, since its layers or chains are hardly coupled or since couplings cancel, and a lone layer or chain of such spins never quite orders. So the Monte Carlo's figure is only an estimate: the temperature at which the order spreads across the finite sample that was simulated, or across one of its layers. Whether and where the real crystal orders would depend on its anisotropy and on quantum fluctuations, which are left out.", "The magnons are from linear spin-wave theory without anisotropy, and the stiffness D of ħω = Dq² is 394 meV Å², the geometric mean of three principal values that run from 72 to 920. That is an exchange stiffness A of 0.50 pJ/m. But the long waves depend too much on distant couplings for that to be given as a value. The higher magnons would be broadened by the electrons' spin flips. The model holds these small moments at a fixed size, so its magnons may be far off.", "The response is on a k-mesh of 288 points, with a smearing of 0.1 eV.", "Moments this small change their size as they turn, which the model leaves out, so the temperatures may be wrong by a factor of two or more.", "A metal's distant couplings converge slowly. In our test on 142 metals of up to 16 atoms, by the force theorem, a k-mesh 1.5 times as fine, with the couplings faded out by 36 Å, changed the mean-field temperature by a median 1%. It changed those stiffnesses and magnon speeds that we would give as values by a median 3%, and one in ten by over 14%, and it reversed the order's stability against small turns in 9 of the metals.", "The remaining notes are on the crystal's structure and ground state.", "The magnetic order is undecided, since the lowest states are too close to rank with confidence.", "The Hg ions lie on a symmetry axis and, by a rough count from the net moment, may have their d level partly filled, and no run started from a Jahn–Teller distortion that alternates from ion to ion. So r²SCAN could have missed a gap that needs such a distortion, or an order of the orbitals or charges.", "The ground state's Fermi level lies about 0.2 eV below a gap of about 2.6 eV, with 1 hole between them for every 15 atoms."]}, "run_times": {"this_property": ["r²SCAN single point (15 atoms, 4×4×4 k-mesh, spin-polarised, light settings): 36 s on 4 vCPUs (Intel Xeon).", "r²SCAN single point with exchange couplings (15 atoms, 288 k-points, spin-polarised): 2.7 min on 16 vCPUs (Intel Xeon).", "UppASD, classical Heisenberg Monte Carlo temperature scan with the model's ground state and spin waves (5 spins and 2,197 couplings per cell, supercells of some thousands of spins): 6.5 min on 2 vCPUs (AMD EPYC).", "Together these used 59 vCPU-minutes."]}}